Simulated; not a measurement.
{"title": "Ordered monolayers of R–PO(OH)₂ (R = 11-aminoundecyl) on bare Rh(111)", "method": "Plane-wave PAW DFT in VASP 6.6.1, at 0 K with no vibrations. rev-vdW-DF2 relaxed the structures, and r²SCAN+rVV10, optB88-vdW and BEEF-vdW are single points on those. The three vdW-DFs use VASP's recommended PAW datasets at 500 eV, and r²SCAN+rVV10 harder ones at 600 eV. The single points have real-space projectors, a dipole correction and on a metal a finer mesh of k-points than the relaxations. Smearing is Gaussian, of 0.15 eV on a metal and otherwise 0.03, and energies are extrapolated to none. At each density, rigid molecules with extended chains were packed from random starts, the learned potential PET-MAD-S with D3 relaxed and varied the best of those, and DFT relaxed the lowest few. The free molecule is the lowest of up to four conformers, with its chain extended. A second search on the potential began from the lowest arrangements of the heads and their protons that it had found with ethyl tails.", "known_errors": "This kind of calculation missed our marks against measured monolayers, each of which was compared at its measured density, or else at the one with the lowest energy per molecule. For 33 layers the change of work function was off by 0.5 to 0.6 eV (69 to 87%, by the functional), mostly too negative, which is about as poor as guessing one value. Only 8 of those were measured from a clean face, and there rev-vdW-DF2 was off by 0.4 eV (56%). The tilts of 22 were off by 23° (109%), mostly too large. The thicknesses of 13 were off by 18%, and the densities of 18 by 19%, both mostly too small. The energies are unchecked. A second, harder search of 55 random layers found a packing over 0.1 eV lower for 3 of them, by up to 0.3 eV (16%). It moved their changes of work function, which depend strongly on the packing, by about 0.14 eV (12%) on average, and by up to 1.6 eV. Finer k-points moved 16 layers' energies by at most 0.02 eV (0.3% on average). The layer is a perfect crystal with at most three molecules in its cell, on a flat face. So small a cell can space the heads unevenly, which overstates a layer's crowding. A real layer has disordered chains, domains and pinholes, and may rebuild the face, as thiolates do on Cu, Ag and Au by binding adatoms. The search started from the stated form of the head, with acidic protons free to move, so another form may be lower. No barrier to forming the layer, or to its falling apart, was calculated. The energies leave out the entropy that a gas loses on binding, and any solvent, so they don't by themselves say which density forms. ", "face": {"name": "bare Rh(111)", "made": "The slab was cut from the bulk crystal, with 4 atomic layers. The lowest 2 are held at the bulk's places. It keeps the lattice constants of r²SCAN+rVV10, and was relaxed again in each layer's own cell.", "caveat": "In r²SCAN+rVV10 this slab is slightly lower with weak magnetic moments, which are probably an artefact of the functional."}, "molecule": {"formula": "C₁₁H₂₆NO₃P", "smiles": "OP(=O)(O)CCCCCCCCCCCN", "R": "11-aminoundecyl"}, "equation": "R–PO(OH)₂ → RPO₃H* + ½ H₂", "notation": "* marks what is on the face, and a negative energy is downhill from the clean face and the gas. A tilt is from the face's normal, and the thickness runs from the clean face's highest atom to each molecule's highest, both other than H, and is averaged over the cell's molecules. The change of work function is that of the vacuum level over the face, against that under the slab.", "layers": [{"molecules_per_nm²": 4.6, "area_per_molecule_Å²": 21.7, "molecules_in_the_cell": 2, "k_points": "5×9", "energy_of_the_equation_per_molecule_eV": {"rev-vdW-DF2": -2.42, "r²SCAN+rVV10": -2.7, "optB88-vdW": -2.95, "BEEF-vdW": -1.78}, "energy_per_area_in_rev-vdW-DF2_eV_per_nm²": -11.1, "change_of_work_function_eV": {"rev-vdW-DF2": -1.63, "r²SCAN+rVV10": -1.56, "optB88-vdW": -1.58, "BEEF-vdW": -1.4}, "work_function_of_the_clean_slab_eV": {"rev-vdW-DF2": 5.46, "r²SCAN+rVV10": 5.25, "optB88-vdW": 5.47, "BEEF-vdW": 5.36}, "tilt_of_each_tail_degrees": [35, 35], "thickness_Å": 15.8, "gauche_bonds_within_the_cell's_tails": 0, "each_molecule's_bonds_to_the_face_Å": ["O–Rh 2.10, O–Rh 2.13", "O–Rh 2.11, O–Rh 2.15"], "packings_relaxed_with_the_potential": 240, "DFT's_other_packings_above_it_eV_per_molecule": [0.03, 0.09, 0.11, 0.12]}, {"molecules_per_nm²": 4.02, "area_per_molecule_Å²": 24.9, "molecules_in_the_cell": 1, "k_points": "8×9", "energy_of_the_equation_per_molecule_eV": {"rev-vdW-DF2": -2.45, "r²SCAN+rVV10": -2.78, "optB88-vdW": -2.97, "BEEF-vdW": -1.6}, "energy_per_area_in_rev-vdW-DF2_eV_per_nm²": -9.8, "change_of_work_function_eV": {"rev-vdW-DF2": -2.07, "r²SCAN+rVV10": -1.99, "optB88-vdW": -2.03, "BEEF-vdW": -1.86}, "work_function_of_the_clean_slab_eV": {"rev-vdW-DF2": 5.46, "r²SCAN+rVV10": 5.25, "optB88-vdW": 5.47, "BEEF-vdW": 5.37}, "tilt_of_each_tail_degrees": [48], "thickness_Å": 13.1, "gauche_bonds_within_the_cell's_tails": 0, "each_molecule's_bonds_to_the_face_Å": ["O–Rh 2.11, O–Rh 2.15"], "packings_relaxed_with_the_potential": 240, "DFT's_other_packings_above_it_eV_per_molecule": [0.04, 0.11]}, {"molecules_per_nm²": 3.22, "area_per_molecule_Å²": 31.1, "molecules_in_the_cell": 1, "k_points": "6×9", "energy_of_the_equation_per_molecule_eV": {"rev-vdW-DF2": -2.4, "r²SCAN+rVV10": -2.66, "optB88-vdW": -2.88, "BEEF-vdW": -1.84}, "energy_per_area_in_rev-vdW-DF2_eV_per_nm²": -7.7, "change_of_work_function_eV": {"rev-vdW-DF2": -1.98, "r²SCAN+rVV10": -1.92, "optB88-vdW": -1.94, "BEEF-vdW": -1.78}, "work_function_of_the_clean_slab_eV": {"rev-vdW-DF2": 5.46, "r²SCAN+rVV10": 5.26, "optB88-vdW": 5.47, "BEEF-vdW": 5.37}, "tilt_of_each_tail_degrees": [53], "thickness_Å": 12.1, "gauche_bonds_within_the_cell's_tails": 0, "each_molecule's_bonds_to_the_face_Å": ["O–Rh 2.11, O–Rh 2.14"], "packings_relaxed_with_the_potential": 239, "DFT's_other_packings_above_it_eV_per_molecule": [0.0, 0.17]}], "between_the_densities": {"molecules_per_nm²_with_the_lowest_energy_per_molecule": {"rev-vdW-DF2": 4.02, "r²SCAN+rVV10": 4.02, "optB88-vdW": 4.02, "BEEF-vdW": 3.22}, "one_density_is_within_0.05_eV_of_the_lowest_in_every_method": false, "energy_of_each_added_molecule_eV": {"from 3.22 to 4.02 per nm²": {"rev-vdW-DF2": -2.6, "r²SCAN+rVV10": -3.3, "optB88-vdW": -3.3, "BEEF-vdW": -0.6}, "from 4.02 to 4.60 per nm²": {"rev-vdW-DF2": -2.2, "r²SCAN+rVV10": -2.1, "optB88-vdW": -2.8, "BEEF-vdW": -3.0}}, "note": "An added molecule's energy is a small difference between two layers, which magnifies their errors several times."}, "structure_of_one_layer": {"molecules_per_nm²": 4.6, "cell_Å": [[-6.696, -6.959, 0.0], [4.018, -2.32, 0.0], [0.0, 0.0, 42.0]], "atoms_Å": ["Rh 2.68 -3.09 1.00 held", "Rh 0.00 -1.55 3.19 held", "Rh 1.35 -2.31 5.38", "Rh 2.66 -3.12 7.54", "Rh 0.00 -3.09 1.00 held", "Rh 1.34 -3.87 3.19 held", "Rh -1.33 -2.32 5.33", "Rh -0.01 -3.11 7.48", "Rh -2.68 -7.73 1.00 held", "Rh -5.36 -6.19 3.19 held", "Rh -4.02 -6.96 5.39", "Rh -2.68 -7.74 7.51", "Rh 1.34 -0.77 1.00 held", "Rh 2.68 -1.55 3.19 held", "Rh 0.00 0.00 5.37", "Rh 1.34 -0.78 7.59", "Rh -1.34 -5.41 1.00 held", "Rh 0.00 -6.19 3.19 held", "Rh -2.68 -4.65 5.36", "Rh -1.32 -5.40 7.58", "Rh -4.02 -5.41 1.00 held", "Rh -2.68 -6.19 3.19 held", "Rh -1.33 -6.95 5.40", "Rh -4.02 -5.42 7.60", "Rh -2.68 -3.09 1.00 held", "Rh -1.34 -3.87 3.19 held", "Rh 0.00 -4.64 5.34", "Rh -2.68 -3.09 7.47", "O -5.49 -7.84 9.71", "P -6.87 -7.69 10.39", "O -8.04 -8.26 9.58", "O -7.16 -6.16 10.71", "C -6.74 -8.57 11.95", "C -7.95 -8.48 12.88", "C -7.78 -9.41 14.08", "C -8.99 -9.48 15.01", "C -8.78 -10.47 16.15", "C -9.98 -10.61 17.10", "C -9.73 -11.64 18.21", "C -10.90 -11.81 19.17", "C -10.63 -12.84 20.26", "C -11.80 -13.05 21.22", "C -11.49 -14.05 22.33", "N -12.68 -14.29 23.16", "H -8.06 -5.83 10.35", "H -6.54 -9.62 11.66", "H -5.82 -8.20 12.46", "H -8.85 -8.78 12.31", "H -8.10 -7.44 13.21", "H -6.89 -9.09 14.67", "H -7.54 -10.43 13.72", "H -9.23 -8.48 15.41", "H -9.88 -9.79 14.42", "H -7.89 -10.16 16.74", "H -8.53 -11.46 15.73", "H -10.87 -10.91 16.51", "H -10.22 -9.63 17.55", "H -9.48 -12.62 17.75", "H -8.83 -11.34 18.78", "H -11.81 -12.11 18.60", "H -11.15 -10.84 19.63", "H -10.36 -13.81 19.80", "H -9.73 -12.53 20.83", "H -12.69 -13.40 20.66", "H -12.08 -12.08 21.68", "H -10.62 -13.67 22.92", "H -11.18 -15.01 21.89", "H -12.93 -13.43 23.66", "H -12.47 -14.99 23.88", "O -1.29 -4.95 9.68", "P -2.65 -4.94 10.44", "O -3.80 -5.62 9.69", "O -3.07 -3.46 10.82", "C -2.28 -5.77 12.00", "C -3.44 -5.96 12.97", "C -3.04 -6.90 14.12", "C -4.14 -7.11 15.15", "C -3.76 -8.12 16.24", "C -4.87 -8.33 17.27", "C -4.53 -9.36 18.35", "C -5.66 -9.56 19.36", "C -5.36 -10.59 20.44", "C -6.52 -10.77 21.43", "C -6.26 -11.86 22.47", "N -7.36 -12.15 23.40", "H -3.91 -3.12 10.36", "H -1.87 -6.75 11.70", "H -1.46 -5.20 12.46", "H -4.31 -6.38 12.44", "H -3.76 -4.98 13.38", "H -2.14 -6.50 14.62", "H -2.74 -7.87 13.68", "H -4.40 -6.15 15.63", "H -5.06 -7.46 14.65", "H -2.84 -7.79 16.75", "H -3.51 -9.09 15.77", "H -5.80 -8.65 16.75", "H -5.11 -7.37 17.75", "H -4.29 -10.33 17.87", "H -3.61 -9.06 18.88", "H -6.58 -9.85 18.82", "H -5.90 -8.59 19.84", "H -5.13 -11.56 19.97", "H -4.45 -10.30 21.00", "H -7.44 -11.04 20.86", "H -6.74 -9.81 21.93", "H -5.37 -11.58 23.08", "H -5.99 -12.80 21.96", "H -8.23 -12.30 22.88", "H -7.53 -11.35 24.01"]}, "run_times": ["rev-vdW-DF2 relaxation of a molecule in VASP, with the learned potential PET-MAD-S choosing the steps, 4 runs (42 atoms): 250 to 518 s each on 32 vCPUs (AMD EPYC, Intel Xeon).", "single points of a molecule in VASP, in rev-vdW-DF2, optB88-vdW, BEEF-vdW (42 atoms): 497 s on 32 vCPUs (AMD EPYC).", "single points of a molecule in VASP, in r²SCAN+rVV10 (42 atoms): 528 s on 32 vCPUs (Intel Xeon).", "rev-vdW-DF2 relaxation of a molecule in VASP, with the learned potential PET-MAD-S choosing the steps (2 atoms): 160 s on 8 vCPUs (AMD EPYC).", "single points of a molecule in VASP, in rev-vdW-DF2, optB88-vdW, BEEF-vdW (2 atoms): 206 s on 8 vCPUs (AMD EPYC).", "single points of a molecule in VASP, in r²SCAN+rVV10 (2 atoms): 183 s on 8 vCPUs (AMD EPYC).", "search over packings with the learned potential PET-MAD-S and D3, 6 runs (52 to 110 atoms): 280 to 887 s each on 32 vCPUs (AMD EPYC, Intel Xeon).", "rev-vdW-DF2 relaxation in VASP, with the learned potential PET-MAD-S choosing the steps, 12 runs (57 to 110 atoms): 1,327 to 12,004 s each on 32 vCPUs (AMD EPYC, Intel Xeon).", "rev-vdW-DF2 relaxation in VASP, with the learned potential PET-MAD-S choosing the steps, 7 runs (16 to 28 atoms): 943 to 4,140 s each on 16 vCPUs (AMD EPYC, Intel Xeon).", "single points in VASP, in rev-vdW-DF2, optB88-vdW, BEEF-vdW, 4 runs (57 to 110 atoms): 2,201 to 6,395 s each on 32 vCPUs (AMD EPYC, Intel Xeon).", "single points in VASP, in r²SCAN+rVV10, 6 runs (16 to 110 atoms): 2,300 to 14,069 s each on 32 vCPUs (AMD EPYC, Intel Xeon).", "single points in VASP, in rev-vdW-DF2, with spin, 3 runs (57 to 110 atoms): 524 to 4,382 s each on 32 vCPUs (Intel Xeon).", "single points in VASP, in rev-vdW-DF2, optB88-vdW, BEEF-vdW, 4 runs (16 to 28 atoms): 2,597 to 6,991 s each on 16 vCPUs (AMD EPYC, Intel Xeon).", "search over packings with the learned potential PET-MAD-S and D3, 12 runs (28 to 61 atoms): 192 to 709 s each on 16 vCPUs (AMD EPYC, Intel Xeon)."]}